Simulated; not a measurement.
{"formula": "Y6IrTe5", "space_group": "C2/m", "property": "plasma frequency and Fermi velocity", "method": {"name": "r²SCAN+rVV10", "program": "Our DFT code and BoltzTraP2 26.3.1", "known_error": "In our tests on 28 metals, its plasma frequencies missed the measured ones by 13% in the median and were mostly too high, most of all in the magnets Fe and FeSn, at 1.7 and 2.6 times the measured."}, "notes": ["BoltzTraP2 interpolated the bands from 476 irreducible k-points. The sums over the Fermi surface are at 300 K, without spin–orbit coupling. The plasma frequency is Drude's, unscreened. All electrons are taken to have one mean free path λ, which isn't calculated. Correlations that make electrons heavier are left out.", "These are the figures of the magnetic order that is given, and can change much with that order."], "caution": "The crystal's structure or ground state is in some doubt; see the notes after the results.", "structure": {"cell": {"a": 7.566, "b": 13.061, "c": 7.513, "beta": 109.52}, "sites": [["Y", "4i", 0.2156, 0, 0.7699], ["Y", "8j", 0.2197, 0.1475, 0.2219], ["Ir", "2a", 0, 0, 0], ["Te", "2d", 0, 0.5, 0.5], ["Te", "4g", 0, 0.3359, 0], ["Te", "4h", 0, 0.1796, 0.5]], "relaxed_in": "r²SCAN+rVV10", "starting_structure": "a guess, made by putting other elements into another crystal's structure, and relaxing or resizing it with learned potentials"}, "values": {"plasma_frequency_eV": 1.32, "rms_fermi_velocity_1e5_m_per_s": 2.06, "resistivity_times_mean_free_path_1e-16_ohm_m2": 63.0, "lowest_plasma_frequency_eV": 1.18, "highest_plasma_frequency_eV": 1.41, "resistivity_times_mean_free_path_along_best_axis_1e-16_ohm_m2": 53.5, "resistivity_times_mean_free_path_along_worst_axis_1e-16_ohm_m2": 77.4, "spin_polarisation_of_current_percent": -71}, "ground_state": {"method": "r²SCAN+rVV10", "program": "our DFT code", "energy_above_hull_meV_per_atom": 0, "magnetic_order": "ferromagnetic", "kind_of_order_is_decided_in_this_method": false}, "repeats": [{"of": "a sum over the Fermi surface", "report": ["Fermi surface at 300 K, on the structure that our DFT code relaxed, by BoltzTraP2 on VASP's bands in r²SCAN+rVV10 without spin–orbit coupling.", "The plasma frequency is 1.45 eV at 14° from the normal to the bc plane, 1.41 along b and 1.21 at 14° from c, with a root mean square of 1.36. The root-mean-square velocity is 2.10 × 10⁵ m/s.", "With one mean free path for all electrons, the resistivity times that path is 51.8 × 10⁻¹⁶ Ω m² at 14° from the normal to the bc plane, 58.6 along b and 75.3 at 14° from c, with a harmonic mean of 60.4.", "The mean plasma frequency is 0.56 eV for the majority spin and 1.24 eV for the minority spin, which add in squares. In this sum the two have 0.09 and 0.38 states per eV and atom, with root-mean-square velocities of 2.01 and 2.12 × 10⁵ m/s. With one relaxation time, the current's spin polarisation is 67%, in favour of the minority spin.", "Each run chooses its own uniform k-mesh, which here has 4,500 points, so part of any difference from another run may be the mesh's."], "run_times": {"this_calculation": ["BoltzTraP2, band interpolation and Boltzmann transport, 4 runs (12 atoms, 8 bands): from 2 s (68 irreducible k-points) to 12 s (1,241 irreducible k-points) on 4 vCPUs (AMD EPYC), summing to 21 s."]}}], "notes_on_the_results": {"notes": ["The plasma frequency is 1.41 eV at 14° from the normal to the bc plane, 1.35 along b and 1.18 at 14° from c, with a root mean square of 1.32.", "The resistivity times λ is 53.5 × 10⁻¹⁶ Ω m² at 14° from the normal to the bc plane, 62.7 along b and 77.4 at 14° from c, with a harmonic mean of 63.0.", "The mean plasma frequency is 0.51 eV for the majority spin and 1.22 eV for the minority spin, which add in squares. In these sums the two spins have 0.07 and 0.39 states per eV and atom, with root-mean-square velocities of 2.03 and 2.06 × 10⁵ m/s. With one relaxation time, the current's spin polarisation is 71%, in favour of the minority spin.", "The remaining notes are on the crystal's structure and ground state.", "The magnetic order is undecided, since the lowest states are too close to rank with confidence. DFT often gives a metal weak moments that the real one lacks, so this one's may not be real."]}, "run_times": {"this_property": ["Our DFT code, r²SCAN+rVV10 single point with band energies, 5 runs (12 atoms, 294 k-points, spin-polarised): from 31 s (bands at 68 k-points) to 90 s (bands at 476 k-points) on 16 vCPUs (AMD EPYC), summing to 5.1 min.", "BoltzTraP2, band interpolation and Boltzmann transport, 3 runs (12 atoms, 8 bands): from 3 s (68 irreducible k-points) to 4 s (476 irreducible k-points) on 4 vCPUs (AMD EPYC), summing to 11 s.", "Together these used 82 vCPU-minutes."]}}